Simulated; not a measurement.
{"material": "Pm-3m CsAu(110) on I4/mmm Ba₂ZnN₂(110)", "family": "junctions of semiconductors and insulators", "design": {"substrate": "Ba2ZnN2", "film": "CsAu", "fit": 1}, "method": "One abrupt interface between two stoichiometric slabs in vacuum, at 0 K, with the film strained to the substrate. Indices are on the axes of each space group's standard setting. Each crystal was relaxed beforehand in r²SCAN+rVV10 in VASP. The learned potential PET-MAD ranked its faces and endings, and with D3 chose the arrangement, and but for magnetic metals and some other magnets set the film's thinning and inner displacements and each slab's far face, which DFT holds as they are. r²SCAN+rVV10 in our DFT code (PAW, 480 eV, dipole correction) relaxed up to 6 Å on each side of the interface, and the same atoms of each slab alone, for up to three pairs of endings. The values are those of the pair with the highest work of separation less the cost of its two cuts, which is the potential's less what the bare slabs gain in DFT. Band edges are those of the unstrained bulk crystals in HSE06, plus any spin–orbit shift from r²SCAN in VASP, lined up by the atoms' potentials in each slab's middle, and followed to the interface along any field there.", "check_against_measurements": {"summary": "The valence offsets were compared with published measurements on 103 pairs, whatever face was measured, and the conduction offsets on 40, many of them derived from measured gaps. They were 0.91 and 0.93 eV off (root mean square). Half of the valence offsets were within 0.38 eV, but 19 missed by over 1 eV, and the worst by 3.9 eV. Sorted afterwards, those with a face that is said to be made neutral by a partly filled plane, or with a warning of a field, did no better than predicting no change, and those with a gap of over 6 eV were about 1.2 eV off. The work and the dipole are unchecked. About a fifth of the library was added after this comparison: most of its magnets, ordered alloys and semimetals, every crystal of over 24 atoms, and those with Pr, Nd or a noble gas.", "properties": {"valence offset": {"bar": "missed, with a mean error in a change of 0.92 eV, against a bar of 0.35 and 1.76 for predicting no change", "least_change_taken_as_resolved": "0.95 eV"}, "conduction offset": {"bar": "missed, with a mean error in a change of 0.70 eV, against a bar of 0.35 and 1.42 for predicting no change", "least_change_taken_as_resolved": "0.95 eV"}}}, "known_limit": "Our DFT code often warns that a k-mesh, which is shifted off Γ, lacks the crystal's symmetry. For 107 bulk crystals with that warning, the HSE06 gaps were within 0.1 eV of VASP's. Its effect on the slabs is untested.", "warnings": ["Nothing tests how far the two crystals would react in time, or whether this interface could be grown. Other faces, endings or oxygen contents can give very different values."], "substrate": {"formula": "Ba2ZnN2", "space_group": "I4/mmm", "lattice_lengths_A": [4.146, 4.146, 12.914], "face": "(110)", "cells_in_the_ending": 1, "outer_planes_before_relaxing": "Ba₂ZnN₂, Ba₂ZnN₂ at 2.9 Å", "on_the_relaxed_bare_face": "each element's outermost atom lies at a depth of 0.0 Å for Ba, 0.0 Å for Zn and 0.1 Å for N", "hse06_gap_eV": 1.18, "r2scan_rvv10_gap_without_spin_orbit_coupling_eV": 0.67, "spin_orbit_coupling_included": true, "bare_ionisation_energy_eV": 3.31, "bare_electron_affinity_eV": 2.12}, "film": {"formula": "CsAu", "space_group": "Pm-3m", "lattice_lengths_A": [4.21, 4.21, 4.21], "face": "(110)", "cells_in_the_ending": 1, "outer_planes_before_relaxing": "CsAu, CsAu at 3.0 Å", "on_the_relaxed_bare_face": "each element's outermost atom lies at a depth of 0.0 Å for Cs and 0.2 Å for Au", "note": "The lattice lengths are the unstrained crystal's, and the bare levels the strained film's.", "hse06_gap_eV": 1.07, "r2scan_rvv10_gap_without_spin_orbit_coupling_eV": 1.21, "spin_orbit_coupling_included": true, "bare_ionisation_energy_eV": 3.4, "bare_electron_affinity_eV": 2.33}, "fit": "3 cells of CsAu(110) on 2 of Ba₂ZnN₂(110), with [1-10] along [1-10], in 75.7 Å² and 128 atoms; the film is strained by +2.3% and −1.5% in the plane and −0.5% along its normal", "values": {"valence_offset_eV": -0.31, "conduction_offset_eV": -0.43, "work_of_separation_J_per_m2": 0.49, "shortest_distance_across_A": 3.31, "interface_dipole_eV": -0.22, "alignment": "staggered (type II), with the lower conduction edge in CsAu and the higher valence edge in Ba₂ZnN₂"}, "standard_errors": {}, "definitions": {"valence_offset_eV": "The film's valence edge less the substrate's.", "conduction_offset_eV": "The film's conduction edge less the substrate's.", "work_of_separation_J_per_m2": "The energy to part the interface into two relaxed slabs, with the film still strained.", "shortest_distance_across_A": "The shortest distance between an atom of the substrate and one of the film.", "interface_dipole_eV": "How far joining raises the film's levels against the substrate's, from where a common vacuum level puts them."}, "search": ["the learned potential PET-MAD, with D3's dispersion, relaxed 32 placings, and has a work of separation of 0.49 J/m² for this one", "Ba₂ZnN₂ ends, before relaxing and in one cell of its face, in Ba₂ZnN₂, Ba₂ZnN₂ at 2.9 Å", "CsAu ends, before relaxing and in one cell of its face, in CsAu, CsAu at 3.0 Å"], "other_endings": [], "bonding": "shortest distance across 3.31 Å (Cs–N, the film's atom first); contacts within 1.17 times their covalent radii and 0.7 Å of both atoms' shortest: Cs–N 2.6 per nm² at 3.31 Å, Au–Ba 7.9 per nm² at 3.46–3.74 Å, Cs–Zn 4.0 per nm² at 3.63–3.83 Å, Cs–Ba 5.3 per nm² at 3.81–4.05 Å", "structure": {"cell_A": [[5.863, 0.0, 0.0], [0.0, 12.914, 0.0], [0.0, 0.0, 57.6]], "symbols": "Ba Ba Zn N N Ba Ba Zn N N Ba Ba Zn N N Ba Ba Zn N N Ba Ba Zn N N Ba Ba Zn N N Ba Ba Zn N N Ba Ba Zn N N Ba Ba Zn N N Ba Ba Zn N N Ba Ba Zn N N Ba Ba Zn N N Ba Ba Zn N N Ba Ba Zn N N Ba Ba Zn N N Ba Ba Zn N N Cs Au Cs Au Cs Au Cs Au Cs Au Cs Au Cs Au Cs Au Cs Au Cs Au Cs Au Cs Au Cs Au Cs Au Cs Au Cs Au Cs Au Cs Au Cs Au Cs Au Cs Au Cs Au Cs Au Cs Au", "substrate_atoms": 80, "positions_from_the_learned_potential_A": [[2.93, 4.37, 6.68], [0.0, 2.09, 6.68], [2.92, 12.91, 6.7], [2.93, 1.81, 6.82], [5.84, 4.64, 6.82], [5.86, 4.46, 9.59], [2.93, 2.0, 9.59], [5.86, 0.0, 9.5], [5.86, 1.82, 9.49], [2.92, 4.64, 9.49], [2.93, 4.45, 12.51], [5.86, 2.01, 12.51], [2.93, 0.0, 12.51], [2.93, 1.82, 12.51], [0.0, 4.63, 12.51], [0.0, 4.45, 15.44], [2.93, 2.01, 15.44], [0.0, 0.0, 15.44], [0.0, 1.82, 15.44], [2.93, 4.63, 15.44], [2.93, 4.45, 18.37], [5.86, 2.01, 18.37], [2.93, 0.0, 18.37], [2.93, 1.82, 18.37], [0.0, 4.63, 18.37], [0.0, 4.45, 21.3], [2.93, 2.01, 21.3], [0.0, 0.0, 21.3], [0.0, 1.82, 21.3], [2.93, 4.63, 21.3], [2.96, 4.47, 24.24], [5.85, 2.01, 24.21], [2.89, 12.91, 24.26], [2.87, 1.82, 24.27], [0.06, 4.64, 24.31], [0.08, 4.36, 27.19], [2.89, 2.07, 27.07], [5.72, 12.91, 27.05], [5.65, 1.8, 26.96], [3.05, 4.63, 27.05], [0.0, 10.82, 6.68], [2.93, 8.55, 6.68], [5.85, 6.45, 6.7], [5.86, 8.27, 6.82], [2.91, 11.09, 6.82], [2.93, 10.92, 9.59], [5.86, 8.46, 9.59], [2.93, 6.46, 9.5], [2.93, 8.28, 9.49], [5.85, 11.09, 9.49], [0.0, 10.91, 12.51], [2.93, 8.46, 12.51], [0.0, 6.46, 12.51], [0.0, 8.28, 12.51], [2.93, 11.09, 12.51], [2.93, 10.91, 15.44], [5.86, 8.46, 15.44], [2.93, 6.46, 15.44], [2.93, 8.28, 15.44], [0.0, 11.09, 15.44], [0.0, 10.91, 18.37], [2.93, 8.46, 18.37], [0.0, 6.46, 18.37], [0.0, 8.28, 18.37], [2.93, 11.09, 18.37], [2.93, 10.91, 21.3], [5.86, 8.46, 21.3], [2.93, 6.46, 21.3], [2.93, 8.28, 21.3], [0.0, 11.09, 21.3], [5.85, 10.9, 24.21], [2.96, 8.44, 24.23], [0.05, 6.45, 24.31], [0.06, 8.27, 24.3], [2.86, 11.09, 24.27], [2.89, 10.84, 27.07], [0.08, 8.55, 27.19], [3.02, 6.45, 27.17], [3.06, 8.28, 27.06], [5.64, 11.1, 26.96], [0.96, 4.32, 50.92], [3.89, 6.47, 50.7], [3.89, 4.32, 47.86], [0.96, 6.48, 47.97], [0.96, 4.32, 44.96], [3.9, 6.48, 44.96], [3.9, 4.32, 42.0], [0.96, 6.48, 42.0], [0.96, 4.32, 39.03], [3.9, 6.48, 39.03], [3.9, 4.32, 36.07], [0.96, 6.48, 36.07], [0.93, 4.31, 33.07], [3.85, 6.47, 33.21], [3.72, 4.4, 30.28], [0.75, 6.46, 29.88], [0.96, 8.63, 50.92], [3.89, 10.78, 50.7], [3.89, 8.63, 47.86], [0.96, 10.78, 47.97], [0.96, 8.63, 44.96], [3.9, 10.78, 44.96], [3.9, 8.63, 42.0], [0.96, 10.78, 42.0], [0.96, 8.63, 39.03], [3.9, 10.78, 39.03], [3.9, 8.63, 36.07], [0.96, 10.78, 36.07], [0.94, 8.64, 33.07], [3.94, 10.79, 33.16], [3.72, 8.53, 30.28], [1.08, 10.74, 30.05], [0.96, 0.02, 50.92], [3.89, 2.17, 50.7], [3.89, 0.02, 47.86], [0.96, 2.17, 47.97], [0.96, 0.02, 44.96], [3.9, 2.17, 44.96], [3.9, 0.02, 42.0], [0.96, 2.17, 42.0], [0.96, 0.02, 39.03], [3.9, 2.17, 39.03], [3.9, 0.02, 36.07], [0.96, 2.17, 36.07], [1.07, 0.02, 33.09], [3.94, 2.16, 33.17], [4.19, 0.02, 30.29], [1.07, 2.2, 30.06]], "relaxed_positions_A": [[2.93, 4.37, 6.68], [0.0, 2.09, 6.68], [2.92, 12.91, 6.7], [2.93, 1.81, 6.82], [5.84, 4.64, 6.82], [5.86, 4.46, 9.59], [2.93, 2.0, 9.59], [5.86, 0.0, 9.5], [5.86, 1.82, 9.49], [2.92, 4.64, 9.49], [2.93, 4.45, 12.51], [5.86, 2.01, 12.51], [2.93, 0.0, 12.51], [2.93, 1.82, 12.51], [0.0, 4.63, 12.51], [0.0, 4.45, 15.44], [2.93, 2.01, 15.44], [0.0, 0.0, 15.44], [0.0, 1.82, 15.44], [2.93, 4.63, 15.44], [2.93, 4.45, 18.37], [5.86, 2.01, 18.37], [2.93, 0.0, 18.37], [2.93, 1.82, 18.37], [0.0, 4.63, 18.37], [0.0, 4.45, 21.3], [2.93, 2.01, 21.3], [0.0, 0.0, 21.3], [0.0, 1.82, 21.3], [2.93, 4.63, 21.3], [2.96, 4.47, 24.24], [5.84, 2.0, 24.22], [2.89, 12.91, 24.26], [2.88, 1.82, 24.27], [0.05, 4.64, 24.3], [0.08, 4.38, 27.19], [2.88, 2.07, 27.09], [5.74, 12.91, 27.06], [5.66, 1.81, 26.96], [3.05, 4.63, 27.07], [0.0, 10.82, 6.68], [2.93, 8.55, 6.68], [5.85, 6.45, 6.7], [5.86, 8.27, 6.82], [2.91, 11.09, 6.82], [2.93, 10.92, 9.59], [5.86, 8.46, 9.59], [2.93, 6.46, 9.5], [2.93, 8.28, 9.49], [5.85, 11.09, 9.49], [0.0, 10.91, 12.51], [2.93, 8.46, 12.51], [0.0, 6.46, 12.51], [0.0, 8.28, 12.51], [2.93, 11.09, 12.51], [2.93, 10.91, 15.44], [5.86, 8.46, 15.44], [2.93, 6.46, 15.44], [2.93, 8.28, 15.44], [0.0, 11.09, 15.44], [0.0, 10.91, 18.37], [2.93, 8.46, 18.37], [0.0, 6.46, 18.37], [0.0, 8.28, 18.37], [2.93, 11.09, 18.37], [2.93, 10.91, 21.3], [5.86, 8.46, 21.3], [2.93, 6.46, 21.3], [2.93, 8.28, 21.3], [0.0, 11.09, 21.3], [5.84, 10.91, 24.21], [2.96, 8.44, 24.24], [0.05, 6.46, 24.3], [0.06, 8.27, 24.3], [2.88, 11.09, 24.27], [2.88, 10.85, 27.09], [0.08, 8.53, 27.18], [3.0, 6.46, 27.17], [3.05, 8.28, 27.07], [5.66, 11.1, 26.96], [0.97, 4.32, 50.91], [3.9, 6.47, 50.69], [3.9, 4.32, 47.85], [0.97, 6.47, 47.96], [0.98, 4.32, 44.95], [3.91, 6.47, 44.95], [3.91, 4.32, 41.98], [0.98, 6.47, 41.98], [0.98, 4.32, 39.02], [3.91, 6.47, 39.02], [3.91, 4.32, 36.06], [0.98, 6.47, 36.06], [0.94, 4.31, 33.08], [3.86, 6.47, 33.19], [3.74, 4.39, 30.3], [0.79, 6.46, 29.86], [0.97, 8.62, 50.91], [3.9, 10.77, 50.69], [3.9, 8.62, 47.85], [0.97, 10.78, 47.96], [0.98, 8.63, 44.95], [3.91, 10.78, 44.95], [3.91, 8.63, 41.98], [0.98, 10.78, 41.98], [0.98, 8.63, 39.02], [3.91, 10.78, 39.02], [3.91, 8.63, 36.06], [0.98, 10.78, 36.06], [0.94, 8.64, 33.08], [3.95, 10.78, 33.16], [3.74, 8.55, 30.29], [1.06, 10.75, 30.03], [0.97, 0.01, 50.91], [3.9, 2.17, 50.69], [3.9, 0.01, 47.85], [0.97, 2.17, 47.96], [0.98, 0.02, 44.95], [3.91, 2.17, 44.95], [3.91, 0.02, 41.98], [0.98, 2.17, 41.98], [0.98, 0.02, 39.02], [3.91, 2.17, 39.02], [3.91, 0.02, 36.06], [0.98, 2.17, 36.06], [1.06, 0.02, 33.1], [3.94, 2.16, 33.16], [4.15, 0.01, 30.32], [1.05, 2.19, 30.04]], "largest_force_eV_per_A": 0.022}, "run_times": ["structure search with the learned potential PET-MAD and D3 (128 atoms): 121 s on 16 vCPUs (AMD EPYC).", "r²SCAN+rVV10 potentials and edges of a bulk crystal in our DFT code, 2 runs (2 to 5 atoms): 4 to 5 s each on 16 vCPUs (AMD EPYC).", "HSE06 band edges of a bulk crystal in our DFT code, 2 runs (2 to 5 atoms): 5 to 9 s each on 16 vCPUs (AMD EPYC, Intel Xeon).", "r²SCAN+rVV10 relaxation of a slab in our DFT code, 3 runs (48 to 128 atoms): 74 to 681 s each on 16 vCPUs (Intel Xeon).", "r²SCAN+rVV10 single point of a slab in our DFT code, 3 runs (48 to 128 atoms): 41 to 217 s each on 16 vCPUs (Intel Xeon)."]}